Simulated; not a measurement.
{"formula": "Fr2Te5", "space_group": "C2/m", "property": "Bader charges", "method": {"name": "r²SCAN+rVV10, with Bader's analysis of the density", "program": "our DFT code", "known_error": "In our tests on over 100 crystals, our DFT code's and VASP's mean charges of an element differed by 0.01 e in the median, and by about 0.3 e at most, in perchlorates, where our DFT code's match a calculation with all the electrons."}, "notes": ["Sites are numbered by element in the order of the structure's list, and are given only where an element's atoms differ by 0.05 e or more.", "A Bader charge is not an oxidation state: in a salt it's usually smaller, and in an alloy it also counts how the atoms share the space.", "Our own script averages the atoms' charges, and gives any maximum of the density on a bond between two like atoms of a non-metal or metalloid to those atoms.", "The values leave out spin–orbit coupling.", "The remaining notes are on the crystal's structure and ground state.", "Nearly all the compounds of Fr from which the hull is built are copies of like elements' compounds, so a missing competing phase is likelier than usual.", "Without spin–orbit coupling, a narrow gap in r²SCAN+rVV10 of a compound of Sb, Te, Hg or Tl can be too wide as well as too narrow."], "structure": {"cell": {"a": 12.401, "b": 9.539, "c": 5.803, "beta": 118.25}, "sites": [["Fr", "4i", 0.3226, 0, 0.6395], ["Te", "2a", 0, 0, 0], ["Te", "8j", 0.0898, 0.2268, 0.7602]], "relaxed_in": "r²SCAN+rVV10", "starting_structure": "a guess, made by putting other elements into another crystal's structure, with its cell estimated from like compounds, by learned potentials and a fit to DFT's volumes"}, "values": {"mean_charges_e": {"Fr": 0.77, "Te": -0.31}, "charges_of_unlike_sites_e": {"Te1": 0.05, "Te2": -0.4}, "mean_basin_volumes_Å3": {"Fr": 43.8, "Te": 42.9}}, "ground_state": {"method": "r²SCAN+rVV10", "program": "our DFT code", "energy_above_hull_meV_per_atom": 0, "magnetic_order": "none"}, "run_times": {"this_property": ["Our DFT code, r²SCAN+rVV10 single point with Bader charges (7 atoms, 147 k-points): 53 s on 4 vCPUs (Intel Xeon)."]}}